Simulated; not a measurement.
{"formula": "Sc2AlSn2", "space_group": "Immm", "property": "orbital make-up of the electronic states", "method": {"name": "r²SCAN, with Löwdin's projections of the states", "program": "our DFT code", "known_error": "In our tests on 61 crystals, our DFT code and VASP agreed within 0.05 eV on a centre and 1 point on a share nine times in ten, but another choice of orbitals often changes a share by 10 to 60% of itself, and typically moves a centre by 0.1 eV, or by 0.3 for an early metal's d and 0.7 for a metal's p."}, "notes": ["Our DFT code projects the states on free atoms' orbitals, made orthogonal by Löwdin's method, and our own script averages over energy, so counts and shares are approximate.", "A shell's centre is the mean energy of the middle 80% of its filled states, over all its element's atoms, and its marks are the means around their 10% and 90% points. Its count includes its share of the bonds, so a formally empty shell has one too.", "Energies are from the Fermi level, and states are counted down to −17 eV. A shell may have gaps between its marks, so its centre is a mean and needn't be a level. Weight in a distant band can pull a mark far out, and the centre too.", "Densities of states are of both spins, and are converged to about 5%, except beside narrow peaks and in dips. Those at the Fermi level are averaged over about 0.1 eV, so beside a steep edge they take in its tail.", "The rest of the states lies in shells that aren't named, such as most elements' outer s, or in no orbital, as between the atoms. Most metals' empty p shells aren't projected on, so their neighbours' counts and shares take in part of that weight.", "The d shell of Sc is wide enough to take in part of the neighbours' states, so its weight in the filled states and at the Fermi level can be too high.", "These states are calculated without spin–orbit coupling, which would split Sn 5p."], "values": {"filled_shells": {"Sc 3d": {"electrons_per_atom": 1.9, "centre_eV": -1.43, "lower_mark_eV": -5.2, "upper_mark_eV": -0.2}, "Al 3p": {"electrons_per_atom": 2.3, "centre_eV": -3.38, "lower_mark_eV": -8.6, "upper_mark_eV": -0.6}, "Sn 5s": {"electrons_per_atom": 1.3, "centre_eV": -7.73, "lower_mark_eV": -9.8, "upper_mark_eV": -2.9}, "Sn 5p": {"electrons_per_atom": 3.1, "centre_eV": -2.86, "lower_mark_eV": -6.4, "upper_mark_eV": -0.9}}, "states_at_the_fermi_level_per_eV_per_atom": 0.49, "mean_states_per_eV_per_atom_in_ranges_from_the_fermi_level": {"−1.5 to 0 eV": 0.65, "−0.3 to 0 eV": 0.59, "0 to 0.3 eV": 0.44, "0 to 1.5 eV": 0.52}, "shares_at_the_fermi_level_percent": {"Sc 3d": 66, "Sn 5p": 16, "Al 3p": 9, "Sn 5s": 2, "the rest": 8}, "states_at_the_fermi_level_per_eV_per_atom_of_its_element": {"Sc 3d": 0.81, "Al 3p": 0.22, "Sn 5s": 0.019, "Sn 5p": 0.19}}, "structure": {"cell": {"a": 4.122, "b": 6.535, "c": 8.368}, "sites": [["Sc", "4i", 0, 0, 0.2848], ["Al", "2b", 0, 0.5, 0.5], ["Sn", "4g", 0, 0.2817, 0]], "relaxed_in": "r²SCAN", "starting_structure": "a guess, made by putting other elements into a structure that a learned potential had relaxed, and scaling its cell"}, "ground_state": {"method": "r²SCAN", "program": "our DFT code", "energy_above_hull_meV_per_atom": 136, "magnetic_order": "none"}, "notes_on_the_results": {"notes": ["Within 1.5 eV of the Fermi level the density of states, per eV and atom and averaged over about 0.1 eV, is highest (0.80) at the upper end of that range. Within 1.5 eV of the Fermi level it is lowest (0.30) at +0.40 eV."]}, "run_times": {"this_property": ["Our DFT code, r²SCAN single point with density of states (5 atoms, 10×10×10 k-mesh, 19×19×19 k-mesh for the density of states): 11 s on 16 vCPUs (AMD EPYC)."]}}